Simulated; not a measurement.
{"formula": "AcAgO2", "space_group": "P6_3/mmc", "property": "band gap", "method": {"name": "HSE06, without phonons or spin–orbit coupling, but for the values that name the coupling", "program": "dft", "known_error": "In our tests on 80 compounds of Cu or Ag, HSE06 missed the measured gap by 0.35 eV on average, and was usually too narrow."}, "notes": ["The change that spin–orbit coupling makes to the gap is from HSE06 made self-consistent with it."], "values": {"band_gap_eV": 3.95, "gap_type": "indirect", "valence_top_at": "M", "conduction_bottom_at": "Γ", "least_direct_gap_eV": 4.1, "least_direct_gap_at": "Γ", "band_gap_with_spin_orbit_eV": 3.77, "least_direct_gap_with_spin_orbit_eV": 3.95}, "structure": {"cell": {"a": 3.991, "c": 12.311}, "sites": [["Ag", "2c", "1/3", "2/3", 0.25], ["Ac", "2a", 0, 0, 0], ["O", "4f", "1/3", "2/3", 0.0848]], "relaxed_in": "r²SCAN", "starting_structure": "a guess, made by putting other elements into another crystal's structure, and relaxing or resizing it with learned potentials"}, "ground_state": {"method": "r²SCAN", "program": "dft", "energy_above_hull_meV_per_atom": 47, "band_gap_eV": 2.9, "band_gap_with_spin_orbit_eV": 2.77, "magnetic_order": "none"}, "run_times": {"this_property": ["HSE06 single point (8 atoms, 72 k-points): 6 s on 16 vCPUs (AMD EPYC).", "HSE06 single point with band energies (8 atoms, 50 k-points, bands at 1 k-point): 10 s on 16 vCPUs (Intel Xeon).", "HSE06+SOC single point with band energies (8 atoms, 50 k-points, bands at 1 k-point): 5.1 min on 32 vCPUs (Intel Xeon).", "Together these used 2.8 vCPU-hours."]}}